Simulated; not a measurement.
{"material": "Fm-3m Co₂MnAl(111) on Fm-3m ThO₂(111)", "family": "metals on semiconductors and insulators", "design": {"substrate": "ThO2", "film": "Co2MnAl", "fit": 1}, "method": "One abrupt interface between two stoichiometric slabs in vacuum, at 0 K, with the film strained to the substrate. Indices are on the axes of each space group's standard setting. Each crystal was relaxed beforehand in r²SCAN+rVV10 in VASP. The learned potential PET-MAD ranked its faces and endings, and with D3 chose the arrangement, and but for magnetic metals and some other magnets set the film's thinning and inner displacements and each slab's far face, which DFT holds as they are. r²SCAN+rVV10 in our DFT code (PAW, 480 eV, dipole correction) relaxed up to 6 Å on each side of the interface, and the same atoms of each slab alone, for up to three pairs of endings. The values are those of the pair with the highest work of separation less the cost of its two cuts, which is the potential's less what the bare slabs gain in DFT. Band edges are those of the unstrained bulk crystals in HSE06, plus any spin–orbit shift from r²SCAN in VASP, lined up by the atoms' potentials in each slab's middle, and followed to the interface along any field there.", "check_against_measurements": {"summary": "The barriers were compared with published measurements on 249 pairs, whatever face was measured and with a pair's two barriers related by its measured gap, and were 0.45 eV off for electrons and 0.53 for holes (root mean square), with the largest misses on wide gaps. Their differences between two substrates under one metal beat predicting none, though for electrons only narrowly without the gaps of over 5 eV, but those between two metals on one substrate didn't: they were 0.44 eV off against 0.38, though 70% of those measured at 0.2 eV or more had the right sign. The works were compared with those of 62 pairs, mostly from liquid drops on ceramics or glass and then raised by 28% (the median by which the solid metals' calculated surface energies exceed their liquids' measured surface tensions), and were 0.76 J/m² too high on average, most of all on nitrides, SiC and diamond, and their differences were worse than predicting none (1.04 against 0.54 J/m²). The dipole is unchecked. Where two metals' barriers were calculated to differ by 0.65 eV or more, the measured difference was typically a third of that, so a ranking of metals is the calculation's, and may not hold in real contacts. The 25 electron barriers that were calculated at 0.6 eV or less, with 1.5 eV or more for holes, were 0.5 eV too low on average. About a fifth of the library was added after this comparison: most of its magnets, ordered alloys and semimetals, every crystal of over 24 atoms, and those with Pr, Nd or a noble gas. Eleven electron barriers with those metals, seven of them Cr's, were then 0.77 eV off, or 0.43 without Cr on BN, which was 2.2 eV too low. Three more were stopped unfinished.", "properties": {"electron barrier": {"bar": "missed, with an error in a change of substrate of 0.63 eV, against a bar of 0.40 and 1.31 for predicting no change", "least_change_taken_as_resolved": "0.65 eV"}, "hole barrier": {"bar": "missed, with an error in a change of substrate of 0.80 eV, against a bar of 0.40 and 1.71 for predicting no change", "least_change_taken_as_resolved": "0.8 eV"}}, "failed": {"a barrier's change between two metals on one substrate": "an error of 0.44 eV, against a bar of 0.40 and 0.38 for predicting no change", "work of separation": "an error in a change of 1.04 J/m², against a bar of 0.45 and 0.54 for predicting no change"}}, "known_limit": "Against measurements of liquid metals on crystals with a gap, this method's works of separation did worse than predicting no change. They are those of ideal, clean faces, and can be many times the measured ones, above all on diamond, SiC and nitrides. Our DFT code often warns that a k-mesh, which is shifted off Γ, lacks the crystal's symmetry. For 107 bulk crystals with that warning, the HSE06 gaps were within 0.1 eV of VASP's. Its effect on the slabs is untested.", "warnings": ["r²SCAN often makes a magnetic metal's moments too large, as it may Co₂MnAl's.", "Nothing tests how far the two crystals would react in time, or whether this interface could be grown. Other faces, endings or oxygen contents can give very different values."], "substrate": {"formula": "ThO2", "space_group": "Fm-3m", "lattice_lengths_A": [5.59, 5.59, 5.59], "face": "(111)", "cells_in_the_ending": 1, "outer_planes_before_relaxing": "O, Th at 0.8 Å, O at 1.6 Å", "on_the_relaxed_bare_face": "each element's outermost atom lies at a depth of 0.0 Å for O and 0.8 Å for Th", "hse06_gap_eV": 6.03, "r2scan_rvv10_gap_without_spin_orbit_coupling_eV": 4.88, "spin_orbit_coupling_included": true, "bare_ionisation_energy_eV": 6.94, "bare_electron_affinity_eV": 0.91}, "film": {"formula": "Co2MnAl", "space_group": "Fm-3m", "lattice_lengths_A": [5.646, 5.646, 5.646], "face": "(111)", "cells_in_the_ending": 1, "outer_planes_before_relaxing": "Co, Mn at 0.8 Å, Co at 1.6 Å, Al at 2.4 Å", "on_the_relaxed_bare_face": "each element's outermost atom lies at a depth of 0.0 Å for Co, 0.8 Å for Mn and 2.4 Å for Al", "note": "The lattice lengths are the unstrained crystal's, and the bare levels the strained film's.", "bare_work_function_eV": 4.21}, "fit": "1 cell of Co₂MnAl(111) on 1 of ThO₂(111), with [01-1] along [10-1], in 13.5 Å² and 34 atoms; the film is strained by −1.0% and −1.0% in the plane and +1.1% along its normal", "values": {"electron_barrier_eV": 2.0, "hole_barrier_eV": 4.03, "work_of_separation_J_per_m2": 2.17, "shortest_distance_across_A": 1.85, "interface_dipole_eV": 1.3}, "standard_errors": {}, "definitions": {"electron_barrier_eV": "The substrate's conduction edge less the Fermi level.", "hole_barrier_eV": "The Fermi level less the substrate's valence edge.", "work_of_separation_J_per_m2": "The energy to part the interface into two relaxed slabs, with the film still strained.", "shortest_distance_across_A": "The shortest distance between an atom of the substrate and one of the film.", "interface_dipole_eV": "How far joining raises the film's levels against the substrate's, from where a common vacuum level puts them."}, "search": ["the learned potential PET-MAD, with D3's dispersion, relaxed 48 placings of 3 pairs of endings, and has a work of separation of 2.09 J/m² for this one", "ThO₂ ends, before relaxing and in one cell of its face, in O, Th at 0.8 Å, O at 1.6 Å", "Co₂MnAl ends, before relaxing and in one cell of its face, in Co, Mn at 0.8 Å, Co at 1.6 Å, Al at 2.4 Å", "the potential has no spin, and was given Ni in place of Co and Cr in place of Mn", "in the search, magnetic Co₂MnAl kept its bulk's structure throughout"], "other_endings": ["in the same DFT with Co₂MnAl ending in Al, Co at 0.8 Å, Mn at 1.6 Å, Co at 2.4 Å, which ranks 0.08 J/m² behind: electron barrier 1.70 eV, hole barrier 4.33 eV, dipole +1.75 eV and work of separation 2.19 J/m², with a bare work function of 4.36 eV for Co₂MnAl and Al–O nearest across (its joined cell's furthest atom, of O, moved 0.08 Å)", "in the same DFT with Co₂MnAl ending in Mn, Co at 0.8 Å, Al at 1.6 Å, Co at 2.4 Å, which ranks 0.22 J/m² behind: electron barrier 2.21 eV, hole barrier 3.83 eV, dipole +0.82 eV and work of separation 2.26 J/m², with a bare work function of 3.93 eV for Co₂MnAl and Mn–O nearest across (its joined cell's furthest atom, of O, moved 0.11 Å)"], "bonding": "shortest distance across 1.85 Å (Co–O, the film's atom first); contacts within 1.17 times their covalent radii and 0.7 Å of both atoms' shortest: Co–O 7.4 per nm² at 1.85 Å", "magnetism": ["bulk Co₂MnAl is ferromagnetic, with 0.8 µB on Co and 2.9 µB on Mn and 4.1 µB for each formula unit, which came lowest from 10 collinear starts in VASP's r²SCAN before it was relaxed, by 54 meV for each magnetic atom; longer and non-collinear orders weren't tried, and the real crystal's may differ", "in our DFT code's spheres, which differ from VASP's, its magnetic atoms nearest the interface have 3.1 µB on Mn and 1.6 µB on Co, against 3.1 µB on Mn and 1.8 µB on Co at the bare face; inside the slab they have 2.8 µB on Mn and 0.9 µB on Co", "with spins started as in the bulk, the joined cell has 19.6 µB, and its parts 19.8"], "moments_of_the_structures_atoms_bohr_magnetons": [0.0, 0.0, -0.0, -0.0, 0.0, -0.0, -0.0, -0.0, 0.0, 0.0, 0.0, 0.0, -0.0, -0.0, -0.0, 0.0, -0.0, 0.06, -0.1, 1.24, 3.03, 1.06, -0.1, 0.81, 2.83, 0.94, -0.1, 0.88, 2.89, 1.13, -0.1, 1.44, 3.14, 1.58], "structure": {"cell_A": [[3.952, 0.0, 0.0], [-1.976, 3.423, 0.0], [0.0, 0.0, 44.8]], "symbols": "O Th O O Th O O Th O O Th O O Th O O Th O Al Co Mn Co Al Co Mn Co Al Co Mn Co Al Co Mn Co", "substrate_atoms": 18, "positions_from_the_learned_potential_A": [[3.95, 0.0, 6.6], [1.97, 1.14, 7.34], [-0.0, 2.28, 8.18], [1.98, 1.14, 9.69], [-0.0, 2.28, 10.51], [-1.98, 3.42, 11.32], [0.0, 2.28, 12.94], [-1.98, 3.42, 13.74], [1.98, 1.14, 14.55], [-1.98, 3.42, 16.16], [1.98, 1.14, 16.97], [0.0, 2.28, 17.78], [1.98, 1.14, 19.4], [0.0, 2.28, 20.21], [0.0, 0.0, 21.03], [0.01, 2.28, 22.57], [0.01, 0.0, 23.41], [1.99, 1.14, 24.0], [1.89, 1.21, 38.2], [3.86, 0.07, 37.37], [-0.09, 2.35, 36.55], [1.89, 1.21, 35.73], [3.86, 0.07, 34.9], [-0.09, 2.35, 34.08], [1.89, 1.21, 33.25], [3.86, 0.07, 32.43], [-0.09, 2.35, 31.61], [1.89, 1.21, 30.78], [3.86, 0.07, 29.96], [-0.09, 2.35, 29.14], [1.89, 1.21, 28.31], [3.86, 0.07, 27.49], [-0.09, 2.35, 26.66], [1.89, 1.21, 25.84]], "relaxed_positions_A": [[3.95, 0.0, 6.6], [1.97, 1.14, 7.34], [-0.0, 2.28, 8.18], [1.98, 1.14, 9.69], [-0.0, 2.28, 10.51], [-1.98, 3.42, 11.32], [0.0, 2.28, 12.94], [-1.98, 3.42, 13.74], [1.98, 1.14, 14.55], [-1.98, 3.42, 16.16], [1.98, 1.14, 16.97], [0.0, 2.28, 17.78], [1.97, 1.14, 19.39], [-0.0, 2.28, 20.2], [-0.0, 0.0, 21.02], [-0.01, 2.29, 22.58], [-0.01, 0.01, 23.4], [1.97, 1.15, 24.07], [1.93, 1.17, 38.23], [3.91, 0.03, 37.41], [-0.04, 2.32, 36.58], [1.93, 1.17, 35.76], [3.91, 0.03, 34.94], [-0.04, 2.32, 34.11], [1.93, 1.17, 33.29], [3.91, 0.03, 32.46], [-0.04, 2.32, 31.64], [1.93, 1.17, 30.82], [3.91, 0.03, 29.99], [-0.04, 2.32, 29.2], [1.93, 1.17, 28.38], [3.91, 0.03, 27.4], [-0.04, 2.31, 26.78], [1.94, 1.17, 25.91]], "largest_force_eV_per_A": 0.022}, "run_times": ["structure search with the learned potential PET-MAD and D3 (34 atoms): 96 s on 16 vCPUs (AMD EPYC).", "r²SCAN+rVV10 potentials and edges of a bulk crystal in our DFT code (3 atoms): 4 s on 16 vCPUs (AMD EPYC).", "HSE06 band edges of a bulk crystal in our DFT code (3 atoms): 6 s on 16 vCPUs (AMD EPYC).", "r²SCAN+rVV10 relaxation of a slab in our DFT code, 7 runs (16 to 34 atoms): 38 to 958 s each on 16 vCPUs (AMD EPYC, Intel Xeon).", "r²SCAN+rVV10 single point of a slab in our DFT code, 7 runs (16 to 34 atoms): 18 to 624 s each on 16 vCPUs (AMD EPYC, Intel Xeon)."]}